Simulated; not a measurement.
{"formula": "Rb5GdO4", "space_group": "Pmmn", "property": "orbital make-up of the electronic states", "method": {"name": "r²SCAN+rVV10, with Löwdin's projections of the states", "program": "our DFT code", "known_error": "In our tests on 61 crystals, our DFT code and VASP agreed within 0.05 eV on a centre and 1 point on a share nine times in ten, but another choice of orbitals often changes a share by 10 to 60% of itself, and typically moves a centre by 0.1 eV, or by 0.3 for an early metal's d and 0.7 for a metal's p."}, "notes": ["Our DFT code projects the states on free atoms' orbitals, made orthogonal by Löwdin's method, and our own script averages over energy, so counts and shares are approximate.", "A shell's centre is the mean energy of the middle 80% of its filled states, over all its element's atoms, and its marks are the means around their 10% and 90% points. Its count includes its share of the bonds, so a formally empty shell has one too.", "What a shell has below the lowest energy that is counted, as in the 2s bands of N, O and F, is left out, so its count can be short.", "r²SCAN puts Gd's filled 4f states about 3 eV too high, and its empty ones too low.", "Energies are from the valence-band top, and states are counted down to −12 eV, or −17 for Rb 4p. A shell may have gaps between its marks, so its centre is a mean and needn't be a level. Weight in a distant band can pull a mark far out, and the centre too.", "The shares of the highest filled and the lowest empty state are means over any states that are degenerate with them. Those within 0.3 eV can differ, since a flatter band nearby can outweigh that state.", "The d shell of Gd is wide enough to take in part of the neighbours' states, so its weight in the filled states can be too high.", "These states are calculated without spin–orbit coupling, which would split Gd 4f and Rb 4p.", "The remaining notes are on the crystal's structure and ground state.", "The gap in r²SCAN+rVV10 is typically 20 to 30% too narrow, by our tests.", "r²SCAN+rVV10 can choose the wrong magnetic order, or give one to a crystal that really has none."], "caution": "Some of these results are doubtful; see the notes after them.", "values": {"filled_shells": {"Rb 4p": {"electrons_per_atom": 6.0, "centre_eV": -10.63, "lower_mark_eV": -11.2, "upper_mark_eV": -10.1}, "Gd 5d": {"electrons_per_atom": 1.5, "centre_eV": -1.09, "lower_mark_eV": -2.8, "upper_mark_eV": -0.9}, "Gd 4f": {"electrons_per_atom": 7.1, "centre_eV": -1.84, "lower_mark_eV": -2.0, "upper_mark_eV": -0.9}, "O 2p": {"electrons_per_atom": 5.2, "centre_eV": -0.72, "lower_mark_eV": -1.4, "upper_mark_eV": -0.2}}, "shares_within_0.3_eV_of_the_valence_band_top_percent": {"O 2p": 88, "Gd 4f": 5, "the rest": 6}, "shares_within_0.3_eV_of_the_conduction_band_bottom_percent": {"O 2p": 3, "Gd 5d": 1, "Gd 4f": 1, "the rest": 95}, "shares_of_the_highest_filled_state_percent": {"O 2p": 89, "Gd 4f": 6, "the rest": 5}, "shares_of_the_lowest_empty_state_percent": {"Gd 5d": 1, "O 2p": 1, "the rest": 98}, "other_spins_edge_below_the_valence_band_top_eV": 0.02, "other_spins_edge_above_the_conduction_band_bottom_eV": 0.03, "top_and_bottom_have_opposite_spins": false}, "structure": {"origin_choice": 2, "cell": {"a": 8.462, "b": 8.958, "c": 6.551}, "sites": [["Rb", "2a", 0.25, 0.25, 0.1667], ["Rb", "8g", 0.0148, 0.5609, 0.2599], ["Gd", "2b", 0.25, 0.75, 0.7848], ["O", "4e", 0.25, 0.5429, 0.9642], ["O", "4f", 0.5302, 0.25, 0.3901]], "relaxed_in": "r²SCAN+rVV10", "starting_structure": "a guess, made by putting other elements into another crystal's structure, and relaxing or resizing it with learned potentials"}, "ground_state": {"method": "r²SCAN+rVV10", "program": "our DFT code", "energy_above_hull_meV_per_atom": 22, "magnetic_order": "ferromagnetic", "kind_of_order_is_decided_in_this_method": false}, "notes_on_the_results": {"notes": ["The highest energy at which Rb 4p holds most of the states is −9.99 eV, and the next band begins 7.85 eV above that.", "The rest of the states lies in shells that aren't named, such as most elements' outer s, or in no orbital, as between the atoms. At the conduction-band bottom it is so large that the named shells are a poor description. Most metals' empty p shells aren't projected on, so their neighbours' counts and shares take in part of that weight.", "The remaining notes are on the crystal's structure and ground state.", "The magnetic order is undecided, since the lowest states are too close to rank with confidence."]}, "run_times": {"this_property": ["Our DFT code, r²SCAN+rVV10 single point with density of states (20 atoms, 36 k-points, 441-point k-mesh for the density of states, spin-polarised): 97 s on 16 vCPUs (Intel Xeon)."]}}